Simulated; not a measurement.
{"property": "binding of a point defect to a dislocation", "host": "Pt", "host_structure": "fcc", "dislocation": "1/2⟨110⟩ 60° dislocation", "burgers_vector": "1/2⟨110⟩, 2.77 Å long", "line": "⟨110⟩", "glide_plane": "{111}", "defect": "Bi in place of Pt", "series": ["Substitutes for Pt, and its vacancy, at the 1/2⟨110⟩ 60° dislocation in Pt, by defect", "Bi in place of Pt at the dislocations of Pt, by dislocation", "Substitutional Bi at the 1/2⟨110⟩ 60° dislocation in fcc elements, by host"], "definition": "The defect's energy in the perfect crystal less that at its best place found at the core, each over the same cell without it, so that a positive value means attraction. The defect is defined by the atoms added and removed, and may take any shape.", "cell": "A periodic cell of 630 atoms, 8.3 Å long along the line, has two straight dislocations of opposite sign. Each lies 22 Å from the nearest other, and the cell was strained to cancel its mean normal stresses across the line, which leaves shear stresses of up to 0.9 GPa. Like dislocations repeat every 42 Å on a glide plane, which makes a split or spread core narrower than a lone one. One dislocation takes the defect.", "method": "Plane-wave PAW DFT in our DFT code, at 0 K, with no vibrations or spin–orbit coupling. Every run has a cutoff of 330 eV (the middle of its fade, and below the program's default for many elements), with our DFT code's larger frozen core for Pt, and Gaussian smearing of 0.25 eV. PBEsol relaxed the structures, at its own lattice. The values in r²SCAN and RPBE are single points on those, scaled to each one's own volume. Each supercell's energy follows our DFT code's search for lower electronic states, magnetic ones included. The reference is a perfect supercell of 243 atoms with the same length along the line. Forces are under 0.02 eV/Å, with the atoms over 11 Å across the line from the defect held, on a 1×1×2 k-mesh that is shifted by a quarter step. Half-shifted meshes of 2×2×8 and 3×3×8 in the two cells, run from the same moments with no new search, change PBEsol's binding by -0.06 eV, which is added to each method's value. They also decide between places within 0.08 eV.", "search": "At the core the learned potential PET-MAD made 37 relaxations, from unlike sites and from random leaps. DFT relaxed 5 structures: the lowest of those and some sites picked for their strain or bonding. The perfect crystal was searched likewise, with 1 in DFT.", "known_errors": "This kind of calculation narrowly missed its check against measurements. r²SCAN gave 9 of 13 bindings within a factor of 1.5 (median error 18%), while H in Al, N in Fe, O in Ta and Ag in Al were 36 to 70% too weak. Differences between like cases had 13 of 16 signs right, but a median error of 53%, where 50% was allowed. That covers only the hosts Al, Fe, Ni, Cu, Ag, Ta and W. In a test with embedded-atom potentials, this cell bound a vacancy 15% more strongly in Al and 26% more strongly in Cu than a cell over twice as wide. In 5 DFT repeats, a line at least half as long again changed the binding by 0.015 eV (3%) on average. In 11 random cases, a search twice as wide and from another seed changed none by over 0.03 eV (3%). On nine bindings in Al, Cu, Mo and W, eight of them in smaller cells, r²SCAN in VASP differed by 0.012 eV (2%) on average, and by at most 0.035 eV (9%). On 27 in Al, Nb and Ta it differed by 0.029 eV (4%) on average, and most for Fe, whose moments differed too: by 0.12 eV (14%) in Ta, and by 0.23 eV in Nb, where our DFT code found no binding. In 58 tests of r²SCAN, PBEsol and RPBE on small cells, these settings gave forces within 0.5% of those at 600 eV with the default cores.", "binding_energy_eV": {"PBEsol": 1.11, "r²SCAN": 1.1, "RPBE": 1.02}, "agreement": "All find attraction. They span 0.09 eV, or 8% of their mean size.", "by_place": {"about": "PBEsol's binding at each unlike place that it relaxed, on the relaxations' mesh, plus the finer meshes' change of the best place's binding. So the other rows can be 0.1 eV off.", "columns": ["x from the core's middle (Å)", "y", "the clean site's volume (% over the crystal's)", "nearest atoms", "binding (eV)"], "rows": [[1.0, 2.0, 7.7, "12 Pt at 2.75–3.41 Å", 1.11], [-1.5, 1.9, 7.4, "13 Pt at 2.77–3.44 Å", 1.04], [2.5, -0.2, -0.4, "11 Pt at 2.65–2.99 Å", 0.05], [-7.7, -11.7, -0.2, "12 Pt at 2.79–2.88 Å", -0.02, "between the dislocations"], [-2.1, -0.2, -1.8, "12 Pt at 2.66–3.23 Å", -0.12]]}, "structures_in_PBEsol": {"about": "Of the main states. Atoms are given in Å from the guest, with z along the line, and at the core y normal to {111}. The crystal's nearest neighbours are 2.77 Å apart. A Löwdin charge depends on its basis, and suits only a comparison of the two places.", "clean_core": {"atoms_unlike_the_crystal's_by_common_neighbour_analysis_in_2.77_ang_of_line": {"hcp": 4, "other": 3}}, "at_the_core": {"ang_from_the_core's_middle": 2.2, "side": "away from the extra half-plane (stretched)", "clean_site's_Voronoi_volume_percent_over_the_crystal's": 7.7, "nearest_atoms": "12 Pt at 2.75–3.41 Å", "ang_off_its_site": 0.07, "host_atoms_that_moved_over_0.3_bonds": 0, "Lowdin_charge_e": 0.08, "moment_added_to_the_cell_muB": 0.0, "atoms": ["Bi 0.00 0.00 0.00", "Pt -1.12 2.16 -1.27", "Pt -0.70 -2.37 1.25", "Pt -0.18 -0.03 -2.79", "Pt -0.09 -0.02 2.81", "Pt 1.68 2.18 0.62", "Pt 2.77 0.00 -0.64", "Pt -1.06 2.17 1.55", "Pt 1.60 -2.40 -0.27", "Pt -0.69 -2.41 -1.56", "Pt -2.90 -0.03 1.38", "Pt -2.91 -0.04 -1.42", "Pt 1.55 2.11 -2.18", "Pt 2.70 0.02 2.15", "Pt -2.94 -2.36 -0.09", "Pt 1.56 -2.34 2.52", "Pt 1.56 -2.34 -3.02"]}, "in_the_perfect_crystal": {"nearest_atoms": "12 Pt at 2.79–2.83 Å", "ang_off_its_site": 0.0, "host_atoms_that_moved_over_0.3_bonds": 0, "Lowdin_charge_e": 0.09, "moment_added_to_the_cell_muB": 0.0, "atoms": ["Bi 0.00 0.00 0.00", "Pt 0.00 0.00 -2.79", "Pt 0.00 0.00 2.79", "Pt -1.63 -2.31 0.00", "Pt 1.63 2.31 0.00", "Pt 0.82 -2.31 -1.41", "Pt -0.82 2.31 1.41", "Pt 2.45 0.00 -1.41", "Pt -2.45 0.00 -1.41", "Pt -2.45 0.00 1.41", "Pt 2.45 0.00 1.41", "Pt 0.82 -2.32 1.41", "Pt -0.82 2.32 -1.41", "Pt 1.60 2.26 -2.77", "Pt -1.60 -2.26 2.77", "Pt -1.60 -2.26 -2.77", "Pt 1.60 2.27 2.77", "Pt 3.21 -2.27 0.00", "Pt -3.21 2.27 0.00"]}}, "run_times": ["PBEsol relaxation of the host alone in the dipole's cell, with a search for lower electronic states, in our DFT code (630 atoms): 167 s on one H200.", "a search of a defect's sites and shapes, with the learned potential PET-MAD, 2 runs (243 to 630 atoms): 76 to 281 s each on 16 vCPUs (AMD EPYC, Intel Xeon).", "PBEsol relaxation of the defect in the dipole's cell, with a search for lower electronic states, in our DFT code, 5 runs (630 atoms): 158 to 163 s each on one H100.", "PBEsol single point of the host alone in the dipole's cell, on a finer mesh, in our DFT code (630 atoms): 90 s on one H200.", "PBEsol single point of the defect in the dipole's cell, on a finer mesh, in our DFT code, 2 runs (630 atoms): 165 to 168 s each on one H100.", "r²SCAN single point of the defect in the dipole's cell, with a search for lower electronic states, in our DFT code (630 atoms): 274 s on one H100.", "r²SCAN single point of the host alone in the dipole's cell, with a search for lower electronic states, in our DFT code (630 atoms): 267 s on one H100.", "RPBE single point of the defect in the dipole's cell, with a search for lower electronic states, in our DFT code (630 atoms): 142 s on one H100.", "RPBE single point of the host alone in the dipole's cell, with a search for lower electronic states, in our DFT code (630 atoms): 136 s on one H100.", "PBEsol relaxation of the host alone in the perfect supercell, with a search for lower electronic states, in our DFT code (243 atoms): 576 s on 16 vCPUs (AMD EPYC).", "PBEsol relaxation of the defect in the perfect supercell, with a search for lower electronic states, in our DFT code (243 atoms): 27 s on one H100.", "PBEsol single point of the host alone in the perfect supercell, on a finer mesh, in our DFT code (243 atoms): 25 s on one H200.", "PBEsol single point of the defect in the perfect supercell, on a finer mesh, in our DFT code (243 atoms): 28 s on one H100.", "r²SCAN single point of the defect in the perfect supercell, with a search for lower electronic states, in our DFT code (243 atoms): 42 s on one H100.", "r²SCAN single point of the host alone in the perfect supercell, with a search for lower electronic states, in our DFT code (243 atoms): 1,167 s on 16 vCPUs (AMD EPYC).", "RPBE single point of the defect in the perfect supercell, with a search for lower electronic states, in our DFT code (243 atoms): 23 s on one H100.", "RPBE single point of the host alone in the perfect supercell, with a search for lower electronic states, in our DFT code (243 atoms): 668 s on 16 vCPUs (AMD EPYC)."]}